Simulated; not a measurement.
{"formula": "NaScB14", "space_group": "Imma", "property": "Bader charges", "method": {"name": "r²SCAN, with Bader's analysis of the density", "program": "our DFT code", "known_error": "In our tests on over 100 crystals, our DFT code's and VASP's mean charges of an element differed by 0.01 e in the median, and by about 0.3 e at most, in perchlorates, where our DFT code's match a calculation with all the electrons."}, "notes": ["Sites are numbered by element in the order of the structure's list, and are given only where an element's atoms differ by 0.05 e or more.", "A Bader charge is not an oxidation state: in a salt it's usually smaller, and in an alloy it also counts how the atoms share the space.", "Our own script averages the atoms' charges, and gives any maximum of the density on a bond between two like atoms of a non-metal or metalloid to those atoms.", "The remaining notes are on the crystal's structure and ground state.", "In an intermetallic compound, boride, carbide or silicide of a transition metal, the gap in r²SCAN can be too wide as well as too narrow."], "structure": {"cell": {"a": 6, "b": 10.678, "c": 8.191}, "sites": [["Na", "4e", 0, 0.25, 0.6518], ["Sc", "4c", 0.25, 0.25, 0.25], ["B", "8h", 0, 0.0803, 0.1709], ["B", "8h", 0, 0.1343, 0.3851], ["B", "8h", 0, 0.1655, 0.9739], ["B", "16j", 0.1566, 0.0616, 0.8361], ["B", "16j", 0.2448, 0.0762, 0.0436]], "relaxed_in": "r²SCAN", "starting_structure": "a guess, made by putting other elements into another crystal's structure, and relaxing or resizing it with learned potentials"}, "values": {"mean_charges_e": {"Na": 0.85, "Sc": 1.64, "B": -0.18}, "charges_of_unlike_sites_e": {"B1": -0.45, "B2": -0.38, "B3": -0.1, "B4": -0.03, "B5": -0.13}, "mean_basin_volumes_Å3": {"Na": 7.7, "Sc": 8.4, "B": 8.2}}, "ground_state": {"method": "r²SCAN", "program": "our DFT code", "energy_above_hull_meV_per_atom": 0, "magnetic_order": "none"}, "run_times": {"this_property": ["Our DFT code, r²SCAN single point with Bader charges (32 atoms, 160 k-points): 29 s on 16 vCPUs (Intel Xeon)."]}}